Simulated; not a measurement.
{"series": "Pairs of an interstitial F with a defect on a site of Zn in crystalline InGaZnO4 with Ga and Zn ordered, at the charge -1", "what_changes": "the partner", "about": "These values are gathered from the members' own records, and the series may have further members that aren't given here. A pair of members is compared in the methods that have both. The methods disagree on it if two put it in opposite orders, each by more than any stated margin, and it's otherwise too close to tell if one is within that margin. Signs are counted likewise. A percentage is null where the mean size is within the margin. Agreement between methods doesn't show that they're right.", "quantities": [{"quantity": "the relaxation volume with the Fermi level tied to the valence band's edge, in Å³", "methods_and_checks": ["Plane-wave PAW DFT, from supercells' stresses, with each method on its own lattice. Against measurements, and as a share of their mean size, HSE06 missed the volumes of 12 dopants in Si, Ge, GaAs and diamond by 20% on average, the pressure shifts of 16 levels in Si, Ge, GaAs and InP by 19%, and the traceless dipoles of 6 defects in Si and diamond by 26%, with every clear sign right. Most of those levels' shifts are largely the band's own. No other host was checked, and so no oxide or nitride."], "members": [{"member": "Li on a site of Zn", "HSE06": 7.0, "DD-r²SCAN": 6.6, "r²SCAN": 5.5}, {"member": "Mg on a site of Zn", "HSE06": 5.7, "DD-r²SCAN": 5.5, "r²SCAN": 5.5}], "agreement": {"margin": 0.7, "all methods": {"on_each_member's_sign": {"agree": 2, "disagree": 0}, "on_each_pair's_order": {"agree": 0, "disagree": 0, "too_close_to_tell": 1}}, "DD-r²SCAN against HSE06": {"on_each_member's_sign": {"agree": 2, "disagree": 0}, "on_each_pair's_order": {"agree": 1, "disagree": 0}, "mean_difference": -0.3, "mean_absolute_difference_as_percent_of_the_mean_size": 4.7, "mean_absolute_difference_in_changes_between_members_as_percent_of_their_mean_size": 15.4}, "r²SCAN against HSE06": {"on_each_member's_sign": {"agree": 2, "disagree": 0}, "on_each_pair's_order": {"agree": 0, "disagree": 0, "too_close_to_tell": 1}, "mean_difference": -0.85, "mean_absolute_difference_as_percent_of_the_mean_size": 13.4, "mean_absolute_difference_in_changes_between_members_as_percent_of_their_mean_size": 100.0}}}]}